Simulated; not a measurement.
{"formula": "FrNiPS4", "space_group": "I4/mcm", "property": "orbital make-up of the electronic states", "method": {"name": "r²SCAN+rVV10, with Löwdin's projections of the states", "program": "our DFT code", "known_error": "In our tests on 61 crystals, our DFT code and VASP agreed within 0.05 eV on a centre and 1 point on a share nine times in ten, but another choice of orbitals often changes a share by 10 to 60% of itself, and typically moves a centre by 0.1 eV, or by 0.3 for an early metal's d and 0.7 for a metal's p."}, "notes": ["Our DFT code projects the states on free atoms' orbitals, made orthogonal by Löwdin's method, and our own script averages over energy, so counts and shares are approximate.", "A shell's centre is the mean energy of the middle 80% of its filled states, over all its element's atoms, and its marks are the means around their 10% and 90% points. Its count includes its share of the bonds, so a formally empty shell has one too.", "Energies are from the valence-band top, and states are counted down to −12 eV, or −17 for P 3p and S 3p. A shell may have gaps between its marks, so its centre is a mean and needn't be a level. Weight in a distant band can pull a mark far out, and the centre too.", "The shares of the highest filled and the lowest empty state are means over any states that are degenerate with them. Those within 0.3 eV can differ, since a flatter band nearby can outweigh that state.", "The rest of the states lies in shells that aren't named, such as most elements' outer s, or in no orbital, as between the atoms. Most metals' empty p shells aren't projected on, so their neighbours' counts and shares take in part of that weight.", "The values leave out spin–orbit coupling.", "The remaining notes are on the crystal's structure and ground state.", "Nearly all the compounds of Fr from which the hull is built are copies of like elements' compounds, so a missing competing phase is likelier than usual.", "The gap in r²SCAN+rVV10 is typically 20 to 30% too narrow, by our tests."], "values": {"filled_shells": {"Ni 3d": {"electrons_per_atom": 8.8, "centre_eV": -1.12, "lower_mark_eV": -3.5, "upper_mark_eV": -0.2}, "P 3p": {"electrons_per_atom": 2.8, "centre_eV": null, "lower_mark_eV": null, "upper_mark_eV": -5.0}, "S 3p": {"electrons_per_atom": 4.6, "centre_eV": -3.37, "lower_mark_eV": -6.7, "upper_mark_eV": -1.4}}, "shares_within_0.3_eV_of_the_valence_band_top_percent": {"Ni 3d": 75, "S 3p": 22, "P 3p": 1, "the rest": 3}, "shares_within_0.3_eV_of_the_conduction_band_bottom_percent": {"Ni 3d": 44, "S 3p": 44, "P 3p": 2, "the rest": 10}, "shares_of_the_highest_filled_state_percent": {"Ni 3d": 67, "S 3p": 32, "the rest": 1}, "shares_of_the_lowest_empty_state_percent": {"Ni 3d": 45, "S 3p": 42, "P 3p": 1, "the rest": 12}}, "structure": {"cell": {"a": 8.605, "c": 11.795}, "sites": [["Fr", "4a", 0, 0, 0.25], ["Ni", "4d", 0, 0.5, 0], ["P", "4b", 0, 0.5, 0.25], ["S", "16l", 0.1253, 0.6253, 0.1343]], "relaxed_in": "r²SCAN+rVV10", "starting_structure": "a guess, made by putting other elements into another crystal's structure, with its cell estimated from like compounds, by learned potentials and a fit to DFT's volumes"}, "ground_state": {"method": "r²SCAN+rVV10", "program": "our DFT code", "energy_above_hull_meV_per_atom": 55, "magnetic_order": "none"}, "notes_on_the_results": {"notes": ["Part of P 3p lies far down, among the s bands, which pull its lower mark down to −14.1 eV, and can pull its centre too, which comes out at −8.47 eV, so neither is given as a value."]}, "run_times": {"this_property": ["Our DFT code, r²SCAN+rVV10 single point with density of states (14 atoms, 4×4×4 k-mesh, 9×9×9 k-mesh for the density of states): 41 s on 16 vCPUs (Intel Xeon)."]}}